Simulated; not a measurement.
{"series": "Wet etching by OH⁻, with 6 further water molecules: Si–SiH₃, with OH or SiH₃ on the centre", "what_changes": "the number of SiH₃ groups on the centre", "about": "These values are gathered from the members' own records, and the series may have further members that aren't given here. A pair of members is compared in the methods that have both. The methods disagree on it if two put it in opposite orders, each by more than any stated margin, and it's otherwise too close to tell if one is within that margin. Signs are counted likewise. A percentage is null where the mean size is within the margin. Agreement between methods doesn't show that they're right.", "quantities": [{"quantity": "the free-energy barrier at 25 °C, in kJ/mol, as the largest rise from the separate reactants, their complex or an intermediate", "methods_and_checks": ["Each cluster is a free molecule, whose name gives the bond that breaks after a dash, or as atoms 1 and 2 of its SMILES, and one step's rate isn't a film's etch rate. The functionals' values are def2-TZVPD single points by PySCF 2.15.1, in SMD water unless another continuum is named, on B3LYP-D4's structures, which a learned potential proposed, and with B3LYP-D4's vibrations. Any CCSD(T) is Psi4 1.11's DLPNO, with MP2's correction to the basis limit and ωB97M-V's solvation. The separate reactants are the cluster alone, and the etchant with its waters, each at 1 mol/L but for water, which is pure. Every method's barrier is along the path whose top is the lowest found by ωB97M-V, though it may start from a minimum beside that path, and every method's highest free energy is on that same path, which needn't be the lowest by the other methods. These calculations missed their check against measurements. ωB97M-V's barriers are 13 kJ/mol (17%) off on average for molecules in water, and order 49 of 53 clearly different pairs rightly, but its differences are about as far off as the measured ones are large. Against films' etch rates it's 27 kJ/mol (30%) off for Si, Ge and their compounds, and 44 (54%) too low for metals' oxides. It orders only 24 of 35 clear pairs of films rightly, and wrongly makes nitride faster than silica in dilute HF, and Ge slower than Si in H₂O₂.", "Water's own path also runs in such a bath, so a barrier above water's doesn't mean that this etchant slows the step."], "members": [{"member": "Si(OH)₃–SiH₃", "note": "Associative.", "ωB97M-V": 55.3, "PBE0-D3(BJ)": 60.4, "r²SCAN-D4": 57.2, "LC-ωPBE-D3(BJ)": 57.8, "ωB97M-V in C-PCM": 52.8}, {"member": "Si(SiH₃)(OH)₂–SiH₃", "note": "Associative.", "ωB97M-V": 53.3, "PBE0-D3(BJ)": 59.7, "r²SCAN-D4": 56.7, "LC-ωPBE-D3(BJ)": 52.5, "ωB97M-V in C-PCM": 52.9}, {"member": "Si(SiH₃)₂(OH)–SiH₃", "note": "Associative.", "ωB97M-V": 45.5, "PBE0-D3(BJ)": 56.4, "r²SCAN-D4": 58.0, "LC-ωPBE-D3(BJ)": 56.6, "ωB97M-V in C-PCM": 45.8}], "agreement": {"margin": 4.0, "all methods": {"on_each_member's_sign": {"agree": 3, "disagree": 0}, "on_each_pair's_order": {"agree": 0, "disagree": 1, "too_close_to_tell": 2}}, "PBE0-D3(BJ) against ωB97M-V": {"on_each_member's_sign": {"agree": 3, "disagree": 0}, "on_each_pair's_order": {"agree": 0, "disagree": 0, "too_close_to_tell": 3}, "mean_difference": 7.47, "mean_absolute_difference_as_percent_of_the_mean_size": 14.5, "mean_absolute_difference_in_changes_between_members_as_percent_of_their_mean_size": 59.2}, "r²SCAN-D4 against ωB97M-V": {"on_each_member's_sign": {"agree": 3, "disagree": 0}, "on_each_pair's_order": {"agree": 0, "disagree": 0, "too_close_to_tell": 3}, "mean_difference": 5.93, "mean_absolute_difference_as_percent_of_the_mean_size": 11.6, "mean_absolute_difference_in_changes_between_members_as_percent_of_their_mean_size": 108.2}, "LC-ωPBE-D3(BJ) against ωB97M-V": {"on_each_member's_sign": {"agree": 3, "disagree": 0}, "on_each_pair's_order": {"agree": 0, "disagree": 1, "too_close_to_tell": 2}, "mean_difference": 4.27, "mean_absolute_difference_as_percent_of_the_mean_size": 9.3, "mean_absolute_difference_in_changes_between_members_as_percent_of_their_mean_size": 121.4}, "ωB97M-V in C-PCM against ωB97M-V": {"on_each_member's_sign": {"agree": 3, "disagree": 0}, "on_each_pair's_order": {"agree": 2, "disagree": 0, "too_close_to_tell": 1}, "mean_difference": -0.867, "mean_absolute_difference_as_percent_of_the_mean_size": 2.1, "mean_absolute_difference_in_changes_between_members_as_percent_of_their_mean_size": 28.6}}}, {"quantity": "the path's highest free energy above the separate reactants at 25 °C, in kJ/mol", "methods_and_checks": ["Each cluster is a free molecule, whose name gives the bond that breaks after a dash, or as atoms 1 and 2 of its SMILES, and one step's rate isn't a film's etch rate. The functionals' values are def2-TZVPD single points by PySCF 2.15.1, in SMD water unless another continuum is named, on B3LYP-D4's structures, which a learned potential proposed, and with B3LYP-D4's vibrations. Any CCSD(T) is Psi4 1.11's DLPNO, with MP2's correction to the basis limit and ωB97M-V's solvation. The separate reactants are the cluster alone, and the etchant with its waters, each at 1 mol/L but for water, which is pure. Every method's barrier is along the path whose top is the lowest found by ωB97M-V, though it may start from a minimum beside that path, and every method's highest free energy is on that same path, which needn't be the lowest by the other methods. These calculations missed their check against measurements. ωB97M-V's barriers are 13 kJ/mol (17%) off on average for molecules in water, and order 49 of 53 clearly different pairs rightly, but its differences are about as far off as the measured ones are large. Against films' etch rates it's 27 kJ/mol (30%) off for Si, Ge and their compounds, and 44 (54%) too low for metals' oxides. It orders only 24 of 35 clear pairs of films rightly, and wrongly makes nitride faster than silica in dilute HF, and Ge slower than Si in H₂O₂.", "Water's own path also runs in such a bath, so a barrier above water's doesn't mean that this etchant slows the step."], "members": [{"member": "Si(OH)₃–SiH₃", "ωB97M-V": 39.8, "PBE0-D3(BJ)": 40.7, "r²SCAN-D4": 34.6, "LC-ωPBE-D3(BJ)": 48.2, "ωB97M-V in C-PCM": 31.4}, {"member": "Si(SiH₃)(OH)₂–SiH₃", "ωB97M-V": 35.6, "PBE0-D3(BJ)": 36.0, "r²SCAN-D4": 30.2, "LC-ωPBE-D3(BJ)": 40.5, "ωB97M-V in C-PCM": 28.1}, {"member": "Si(SiH₃)₂(OH)–SiH₃", "ωB97M-V": 33.0, "PBE0-D3(BJ)": 38.4, "r²SCAN-D4": 37.4, "LC-ωPBE-D3(BJ)": 49.0, "ωB97M-V in C-PCM": 29.4}], "agreement": {"margin": 4.0, "all methods": {"on_each_member's_sign": {"agree": 3, "disagree": 0}, "on_each_pair's_order": {"agree": 0, "disagree": 0, "too_close_to_tell": 3}}, "PBE0-D3(BJ) against ωB97M-V": {"on_each_member's_sign": {"agree": 3, "disagree": 0}, "on_each_pair's_order": {"agree": 1, "disagree": 0, "too_close_to_tell": 2}, "mean_difference": 2.23, "mean_absolute_difference_as_percent_of_the_mean_size": 6.2, "mean_absolute_difference_in_changes_between_members_as_percent_of_their_mean_size": 73.5}, "r²SCAN-D4 against ωB97M-V": {"on_each_member's_sign": {"agree": 3, "disagree": 0}, "on_each_pair's_order": {"agree": 1, "disagree": 0, "too_close_to_tell": 2}, "mean_difference": -2.07, "mean_absolute_difference_as_percent_of_the_mean_size": 13.8, "mean_absolute_difference_in_changes_between_members_as_percent_of_their_mean_size": 144.1}, "LC-ωPBE-D3(BJ) against ωB97M-V": {"on_each_member's_sign": {"agree": 3, "disagree": 0}, "on_each_pair's_order": {"agree": 1, "disagree": 0, "too_close_to_tell": 2}, "mean_difference": 9.77, "mean_absolute_difference_as_percent_of_the_mean_size": 27.0, "mean_absolute_difference_in_changes_between_members_as_percent_of_their_mean_size": 163.2}, "ωB97M-V in C-PCM against ωB97M-V": {"on_each_member's_sign": {"agree": 3, "disagree": 0}, "on_each_pair's_order": {"agree": 0, "disagree": 0, "too_close_to_tell": 3}, "mean_difference": -6.5, "mean_absolute_difference_as_percent_of_the_mean_size": 18.0, "mean_absolute_difference_in_changes_between_members_as_percent_of_their_mean_size": 70.6}}}]}